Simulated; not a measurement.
{"formula": "FrAcF4", "space_group": "P4/mmm", "property": "orbital make-up of the electronic states", "method": {"name": "r²SCAN, with Löwdin's projections of the states", "program": "our DFT code", "known_error": "In our tests on 61 crystals, our DFT code and VASP agreed within 0.05 eV on a centre and 1 point on a share nine times in ten, but another choice of orbitals often changes a share by 10 to 60% of itself, and typically moves a centre by 0.1 eV, or by 0.3 for an early metal's d and 0.7 for a metal's p."}, "notes": ["Our DFT code projects the states on free atoms' orbitals, made orthogonal by Löwdin's method, and our own script averages over energy, so counts and shares are approximate.", "A shell's centre is the mean energy of the middle 80% of its filled states, over all its element's atoms, and its marks are the means around their 10% and 90% points. Its count includes its share of the bonds, so a formally empty shell has one too.", "What a shell has below the lowest energy that is counted, as in the 2s bands of N, O and F, is left out, so its count can be short.", "Energies are from the valence-band top, and states are counted down to −12 eV. A shell may have gaps between its marks, so its centre is a mean and needn't be a level. Weight in a distant band can pull a mark far out, and the centre too.", "The shares of the highest filled and the lowest empty state are means over any states that are degenerate with them. Those within 0.3 eV can differ, since a flatter band nearby can outweigh that state.", "The d shell of Ac is wide enough to take in part of the neighbours' states, so its weight in the filled states can be too high.", "The f shell of Ac is empty in the free atom, so its count is mixed in from other states, and its weight in the filled states depends much on the projection.", "The values leave out spin–orbit coupling.", "The remaining notes are on the crystal's structure and ground state.", "Nearly all the compounds of Fr from which the hull is built are copies of like elements' compounds, so a missing competing phase is likelier than usual.", "The gap of a halide in r²SCAN is typically 25 to 35% too narrow, by our tests.", "With spin–orbit coupling a gap in r²SCAN is usually too narrow, so it needn't be nearer the real one than the gap without."], "caution": "Some of these results are doubtful; see the notes after them.", "values": {"filled_shells": {"Ac 6d": {"electrons_per_atom": 0.8, "centre_eV": -1.55, "lower_mark_eV": -2.8, "upper_mark_eV": -0.8}, "Ac 5f": {"electrons_per_atom": 0.4, "centre_eV": -1.02, "lower_mark_eV": -3.1, "upper_mark_eV": -0.3}, "F 2p": {"electrons_per_atom": 5.6, "centre_eV": -0.88, "lower_mark_eV": -2.1, "upper_mark_eV": -0.2}}, "shares_within_0.3_eV_of_the_valence_band_top_percent": {"F 2p": 91, "Ac 5f": 1, "the rest": 8}, "shares_within_0.3_eV_of_the_conduction_band_bottom_percent": {"Ac 6d": 8, "F 2p": 4, "the rest": 88}, "shares_of_the_highest_filled_state_percent": {"F 2p": 83, "the rest": 17}, "shares_of_the_lowest_empty_state_percent": {"Ac 6d": 7, "F 2p": 3, "the rest": 90}}, "structure": {"cell": {"a": 4.261, "c": 7.183}, "sites": [["Fr", "1a", 0, 0, 0], ["Ac", "1d", 0.5, 0.5, 0.5], ["F", "4i", 0, 0.5, 0.3095]], "relaxed_in": "r²SCAN", "starting_structure": "a guess, made by putting other elements into another crystal's structure, with its cell estimated from like compounds, by learned potentials and a fit to DFT's volumes"}, "ground_state": {"method": "r²SCAN", "program": "our DFT code", "energy_above_hull_meV_per_atom": 10, "magnetic_order": "none"}, "repeats": [{"of": "the analysis of the shells", "report": ["Our own script projected VASP's r²SCAN states of our DFT code's structure on free atoms' orbitals, made orthogonal by Löwdin's method, so counts and shares are approximate.", "Filled states per atom, of the shells that this analysis covers, with their centre, and in brackets their mean energies around the 10% and the 90% mark: Ac 6d, 0.8 electrons at −1.58 eV (−2.94 to −0.81); Ac 5f, 0.4 electrons at −1.07 eV (−3.36 to −0.32); F 2p, 5.6 electrons at −0.88 eV (−2.07 to −0.25).", "Energies are from the valence-band top, and states are counted down to −12 eV. A shell may have gaps between its marks, and a little weight in a distant band can pull either one far out. The d shell of Ac is wide enough to take in part of its neighbours' states, so its count can be too high. The f shell of Ac is empty in the free atom, so what is counted in it is mixed in from other states, and depends much on the projection."]}, {"of": "the analysis of the band edges", "report": ["Our own script projected VASP's r²SCAN states of our DFT code's structure on free atoms' orbitals, made orthogonal by Löwdin's method, so counts and shares are approximate.", "States within 0.3 eV of the valence-band top: 91% F 2p, 1% Ac 5f and 8% in other orbitals. The highest filled state itself is 83% F 2p and 17% in other orbitals.", "States within 0.3 eV of the conduction-band bottom: 8% Ac 6d, 4% F 2p and 88% in other orbitals. The lowest empty state itself is 7% Ac 6d, 3% F 2p and 90% in other orbitals.", "The analysis covers only Ac 6d, Ac 5f and F 2p, so any other shell, such as the s of Fr and Ac, counts among the other orbitals, however large its part."]}], "notes_on_the_results": {"notes": ["The rest of the states lies in shells that aren't named, such as most elements' outer s, or in no orbital, as between the atoms. At the conduction-band bottom it is so large that the named shells are a poor description. Most metals' empty p shells aren't projected on, so their neighbours' counts and shares take in part of that weight."]}, "run_times": {"this_property": ["Our DFT code, r²SCAN single point with density of states (6 atoms, 144 k-points, 1,352-point k-mesh for the density of states): 43 s on 4 vCPUs (Intel Xeon)."]}}